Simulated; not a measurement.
{"series": "On fluorinated rutile SnO₂(110), with 9.3 F per nm², one Sn atom takes one CH₃CN after another", "what_changes": "their number", "about": "These values are gathered from the members' own records, and the series may have further members that aren't given here. A pair of members is compared in the methods that have both. The methods disagree on it if two put it in opposite orders, each by more than any stated margin, and it's otherwise too close to tell if one is within that margin. Signs are counted likewise. A percentage is null where the mean size is within the margin. Agreement between methods doesn't show that they're right.", "quantities": [{"quantity": "the energy of the whole removal from this site, in eV", "methods_and_checks": ["A model of a step in thermal atomic layer etching. Materials and reagents are varied systematically, so this pair needn't be a known or workable etch. Each value is the energy of its equation's right side less the left, so a large positive one is a very unfavourable step. What isn't in square brackets is a gas. Each gas is the one written molecule, though some would condense or form dimers, as those of Al and Ga do strongly. Plane-wave PAW DFT, with no zero-point terms. Learned potentials proposed the structures, r²SCAN+rVV10 converged them, and any other method is a single point on those. RPBE has no dispersion term, so can put a state that dispersion binds, as it does a large adsorbed molecule, far too high. This sort of step hasn't been checked against measurements on surfaces. With two or more ligands on the atom, one search alone can miss a far lower form. "], "members": [{"member": "1", "note": "[surface] + CH₃CN → [vacancy] + SnF₄(CH₃CN). Its own record lists a doubt.", "r²SCAN+rVV10": 5.08, "HSE06-D3(BJ)": 4.96, "rev-vdW-DF2": 3.97, "RPBE": 2.2, "ωB97M-V": 5.18}, {"member": "2", "note": "[surface] + 2 CH₃CN → [vacancy] + SnF₄(CH₃CN)₂. Its own record lists a doubt.", "r²SCAN+rVV10": 4.5, "HSE06-D3(BJ)": 4.48, "rev-vdW-DF2": 3.52, "RPBE": 2.02, "ωB97M-V": 4.67}], "agreement": {"margin": 0.03, "all methods but RPBE": {"on_each_member's_sign": {"agree": 2, "disagree": 0}, "on_each_pair's_order": {"agree": 1, "disagree": 0}}, "all methods": {"on_each_member's_sign": {"agree": 2, "disagree": 0}, "on_each_pair's_order": {"agree": 1, "disagree": 0}}, "HSE06-D3(BJ) against r²SCAN+rVV10": {"on_each_member's_sign": {"agree": 2, "disagree": 0}, "on_each_pair's_order": {"agree": 1, "disagree": 0}, "mean_difference": -0.07, "mean_absolute_difference_as_percent_of_the_mean_size": 1.5, "mean_absolute_difference_in_changes_between_members_as_percent_of_their_mean_size": 17.2}, "rev-vdW-DF2 against r²SCAN+rVV10": {"on_each_member's_sign": {"agree": 2, "disagree": 0}, "on_each_pair's_order": {"agree": 1, "disagree": 0}, "mean_difference": -1.04, "mean_absolute_difference_as_percent_of_the_mean_size": 21.8, "mean_absolute_difference_in_changes_between_members_as_percent_of_their_mean_size": 22.4}, "ωB97M-V against r²SCAN+rVV10": {"on_each_member's_sign": {"agree": 2, "disagree": 0}, "on_each_pair's_order": {"agree": 1, "disagree": 0}, "mean_difference": 0.135, "mean_absolute_difference_as_percent_of_the_mean_size": 2.8, "mean_absolute_difference_in_changes_between_members_as_percent_of_their_mean_size": 12.1}, "RPBE against r²SCAN+rVV10": {"on_each_member's_sign": {"agree": 2, "disagree": 0}, "on_each_pair's_order": {"agree": 1, "disagree": 0}, "mean_difference": -2.68, "mean_absolute_difference_as_percent_of_the_mean_size": 55.9, "mean_absolute_difference_in_changes_between_members_as_percent_of_their_mean_size": 69.0}}}]}